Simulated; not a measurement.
{"formula": "Cd2GeP4", "space_group": "Pnma", "property": "elastic stiffness", "method": {"name": "r²SCAN, from the stresses under strains of about 1% with the atoms relaxed, at 0 K", "program": "dft", "known_error": "In our tests of r²SCAN on semiconductors and insulators without moments, the bulk modulus was typically 6% from the measured one (167 crystals), and the shear modulus 4%, mostly too high (57)."}, "notes": ["The constants are the independent ones, in Voigt's notation, with x along a and y in the plane of a and b.", "The first three moduli are a polycrystal's, as Hill's means of Reuss's and Voigt's bounds, and they give the sound speeds and the Debye temperature. The hydrostatic bulk modulus is a single crystal's, in the limit of zero pressure. The minimum conductivity is Cahill's estimate of what vibrations alone would carry in the same solid fully disordered, at high temperature, and isn't the crystal's.", "An elastically stable crystal can still have unstable vibrations."], "structure": {"cell": {"a": 7.056, "b": 7.043, "c": 12.35}, "sites": [["Cd", "8d", 0.0914, 0.0185, 0.1331], ["Ge", "4c", 0.418, 0.25, 0.9206], ["P", "4c", 0.0959, 0.25, 0.4168], ["P", "4c", 0.0992, 0.25, 0.9621], ["P", "8d", 0.0433, 0.5151, 0.6708]], "relaxed_in": "r²SCAN", "starting_structure": "a guess, made by putting other elements into another crystal's structure, and relaxing or resizing it with learned potentials"}, "values": {"bulk_modulus_GPa": 62.0, "shear_modulus_GPa": 28.3, "young_modulus_GPa": 73.7, "poisson_ratio": 0.3, "elastically_stable": true, "elastic_constants_GPa": {"C11": 84.1, "C12": 29.0, "C13": 47.3, "C22": 131, "C23": 45.2, "C33": 111, "C44": 26.8, "C55": 28.9, "C66": 21.7}, "density_g_per_cm3": 4.56, "hydrostatic_bulk_modulus_GPa": 60.8, "bulk_modulus_bounds_GPa": [60.8, 63.3], "shear_modulus_bounds_GPa": [27.4, 29.2], "universal_anisotropy_index": 0.36, "bulk_over_shear_modulus": 2.19, "young_moduli_along_x_y_z_GPa": [63.1, 111, 77.8], "linear_compressibilities_along_x_y_z_per_TPa": [8.29, 4.54, 3.62], "longitudinal_sound_speed_km_per_s": 4.68, "transverse_sound_speed_km_per_s": 2.49, "mean_sound_speed_km_per_s": 2.78, "debye_temperature_K": 296, "minimum_lattice_thermal_conductivity_W_per_m_K": 0.69}, "ground_state": {"method": "r²SCAN", "program": "dft", "energy_above_hull_meV_per_atom": 31, "magnetic_order": "none"}, "notes_on_the_results": {"notes": ["The remaining notes are on the crystal's structure and ground state.", "At its size, the gap in r²SCAN is typically 20 to 40% too narrow, by our tests, and can be under half the real one."]}, "run_times": {"this_property": ["r²SCAN relaxation in a fixed cell for the elastic constants, 7 runs (28 atoms, 90 k-points): from 27 s (4 steps) to 80 s (5 steps) on 16 vCPUs (AMD EPYC), summing to 6.8 min.", "r²SCAN single point for the elastic constants (28 atoms, 90 k-points): 15 s on 16 vCPUs (AMD EPYC).", "Together these used 1.9 vCPU-hours."]}}